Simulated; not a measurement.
{"material": "amorphous Si₅₀La₄₁Ti₉ oxynitride with 33% N", "family": "silicate, aluminate and oxynitride glasses", "design": {"Al": 0, "Mg": 0, "Sr": 0, "La": 41, "Y": 0, "Sc": 0, "Ta": 0, "Ti": 9, "nitrogen": 33}, "nominal_atomic_percent": {"Si": 19.68, "La": 16.14, "Ti": 3.54, "O": 40.63, "N": 20.01}, "method": "One small cell of this glass, which a learned potential quenched from the melt. r²SCAN in the DFT code relaxed the atoms without spin, in a cell whose volume the potential had set, and HSE06 was run on the result. A gap lies between a cell's highest filled and lowest empty levels at Γ, so tail and defect states count. The formation energy is from the elements' crystals and O₂ and N₂ molecules, with no correction. The quench is many orders of magnitude faster than any real melt's, and the glass has no hydrogen or pores, so a deposited film may be denser or lighter. This composition may crystallise, unmix or lose nitrogen when it is really melted.", "check_against_measurements": "None of these values has been checked against measurements.", "atoms_in_the_cell": {"La": 14, "N": 16, "O": 33, "Si": 15, "Ti": 3}, "shows_crystalline_order": false, "formation_energy_ev_per_atom": -2.693, "r2scan_gap_ev": 2.483, "hse06_gap_ev": 3.409, "relaxation": {"converged": true, "steps": 7, "energy_change_ev": -0.168, "largest_force_left_ev_per_angstrom": 0.037}, "structure_from_the_learned_potential": {"cubic_cell_side_angstrom": 10.497, "positions_angstrom": {"La": [[8.152, 10.458, 0.715], [6.705, 6.554, 0.207], [3.681, 3.953, 10.074], [10.048, 3.525, 0.227], [1.469, 5.092, 3.746], [6.006, 4.773, 6.934], [9.8, 3.604, 6.608], [6.983, 1.802, 4.473], [4.846, 0.475, 9.12], [0.219, 9.235, 3.255], [3.227, 8.075, 7.216], [8.262, 5.53, 3.791], [2.957, 1.769, 5.615], [2.77, 1.101, 1.774]], "N": [[4.636, 2.087, 0.537], [0.757, 1.521, 7.041], [3.0, 7.644, 2.187], [4.64, 8.264, 4.522], [10.059, 9.555, 5.789], [10.07, 10.374, 9.251], [7.499, 2.31, 0.325], [0.759, 1.174, 4.385], [4.254, 5.588, 3.431], [8.138, 8.561, 7.482], [1.806, 7.709, 4.889], [0.574, 7.526, 7.896], [9.006, 7.983, 0.077], [0.233, 5.799, 10.289], [6.042, 3.433, 2.665], [5.356, 9.216, 7.113]], "O": [[9.891, 3.517, 3.656], [2.447, 4.948, 1.55], [2.337, 7.56, 9.916], [6.067, 6.95, 8.394], [6.409, 2.115, 8.211], [6.226, 4.386, 9.463], [9.189, 0.866, 2.748], [7.149, 9.599, 5.092], [8.607, 5.425, 1.206], [8.918, 1.492, 5.782], [2.772, 10.38, 8.072], [6.526, 9.286, 9.563], [8.919, 7.655, 4.89], [4.981, 0.504, 5.128], [2.0, 5.296, 8.418], [3.772, 5.875, 6.652], [5.021, 3.411, 5.161], [6.462, 7.012, 2.655], [7.798, 4.01, 5.601], [3.706, 3.45, 7.698], [1.683, 2.144, 9.832], [4.524, 6.007, 0.573], [2.666, 9.931, 3.558], [8.667, 3.541, 8.743], [6.356, 6.265, 5.132], [3.68, 9.69, 0.36], [1.893, 4.058, 5.921], [6.439, 0.794, 2.197], [3.261, 2.986, 3.416], [0.713, 2.273, 1.876], [10.361, 5.697, 5.47], [1.245, 9.46, 1.167], [10.308, 6.905, 2.416]], "Si": [[3.061, 8.386, 3.808], [1.19, 6.554, 9.188], [2.809, 4.666, 7.101], [4.679, 3.84, 3.607], [5.454, 6.821, 3.925], [9.74, 6.636, 0.883], [5.509, 9.505, 5.444], [8.46, 8.917, 5.847], [3.595, 6.059, 1.879], [6.544, 8.48, 8.098], [7.178, 3.034, 9.313], [6.105, 2.23, 1.424], [10.372, 0.736, 5.808], [10.33, 1.979, 3.223], [2.561, 8.585, 0.748]], "Ti": [[1.188, 0.778, 8.683], [9.617, 8.653, 8.837], [0.218, 7.467, 5.923]]}}, "structure_relaxed_by_dft": {"cubic_cell_side_angstrom": 10.497, "positions_angstrom": {"La": [[8.174, 10.442, 0.714], [6.68, 6.545, 0.219], [3.695, 3.942, 10.103], [10.006, 3.511, 0.219], [1.438, 5.06, 3.764], [6.008, 4.754, 6.938], [9.772, 3.609, 6.624], [7.001, 1.811, 4.456], [4.868, 0.502, 9.092], [0.178, 9.222, 3.245], [3.288, 8.067, 7.308], [8.267, 5.568, 3.781], [2.958, 1.779, 5.619], [2.768, 1.085, 1.746]], "N": [[4.642, 2.058, 0.526], [0.768, 1.564, 7.062], [2.97, 7.636, 2.207], [4.645, 8.268, 4.526], [10.08, 9.586, 5.793], [10.068, 10.354, 9.239], [7.501, 2.311, 0.307], [0.783, 1.248, 4.409], [4.254, 5.578, 3.449], [8.147, 8.53, 7.444], [1.821, 7.693, 4.914], [0.6, 7.527, 7.896], [9.002, 7.986, 0.083], [0.236, 5.779, 10.294], [6.032, 3.408, 2.669], [5.387, 9.228, 7.102]], "O": [[9.817, 3.503, 3.575], [2.429, 4.935, 1.59], [2.331, 7.551, 9.919], [6.051, 6.968, 8.406], [6.37, 2.185, 8.198], [6.19, 4.407, 9.512], [9.203, 0.816, 2.807], [7.164, 9.605, 5.069], [8.587, 5.434, 1.196], [8.932, 1.522, 5.789], [2.78, 10.376, 8.005], [6.563, 9.317, 9.541], [8.968, 7.707, 4.836], [4.978, 0.503, 5.102], [2.011, 5.274, 8.429], [3.792, 5.866, 6.659], [5.027, 3.409, 5.158], [6.446, 7.005, 2.672], [7.8, 4.015, 5.59], [3.715, 3.447, 7.701], [1.71, 2.097, 9.832], [4.497, 6.002, 0.599], [2.624, 9.916, 3.591], [8.61, 3.621, 8.724], [6.371, 6.263, 5.141], [3.684, 9.659, 0.343], [1.886, 4.073, 5.938], [6.481, 0.791, 2.184], [3.257, 2.985, 3.413], [0.677, 2.223, 1.839], [10.324, 5.725, 5.461], [1.258, 9.465, 1.166], [10.311, 6.873, 2.409]], "Si": [[3.059, 8.385, 3.821], [1.193, 6.53, 9.184], [2.824, 4.663, 7.106], [4.679, 3.832, 3.606], [5.449, 6.81, 3.947], [9.731, 6.631, 0.874], [5.529, 9.52, 5.437], [8.485, 8.938, 5.831], [3.57, 6.051, 1.908], [6.567, 8.482, 8.092], [7.15, 3.065, 9.316], [6.113, 2.22, 1.417], [10.387, 0.771, 5.821], [10.329, 1.972, 3.216], [2.556, 8.58, 0.75]], "Ti": [[1.197, 0.758, 8.667], [9.622, 8.646, 8.829], [0.238, 7.462, 5.932]]}}, "run_times": ["a learned potential's quench at 7 K/ps in LAMMPS, 4 melts to a run, 4 runs (399 to 401 atoms): 3,867 to 3,910 s each on 4 vCPUs (AMD EPYC).", "a learned potential's quench of 6 small cells in LAMMPS (79 atoms): 217 s on 4 vCPUs (AMD EPYC).", "r²SCAN relaxation, 6 runs (79 to 81 atoms): 48 to 224 s each on 16 vCPUs (AMD EPYC, Intel Xeon).", "r²SCAN single point, 6 runs (79 to 81 atoms): 7 to 12 s each on 16 vCPUs (AMD EPYC, Intel Xeon).", "HSE06 single point, 6 runs (79 to 81 atoms): 15 to 41 s each on 16 vCPUs (AMD EPYC, Intel Xeon)."]}